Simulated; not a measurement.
{"formula": "Ag3PdF8", "space_group": "R-3m", "property": "orbital make-up of the electronic states", "method": {"name": "r²SCAN, with Löwdin's projections of the states", "program": "our DFT code", "known_error": "In our tests on 61 crystals, our DFT code and VASP agreed within 0.05 eV on a centre and 1 point on a share nine times in ten, but another choice of orbitals often changes a share by 10 to 60% of itself, and typically moves a centre by 0.1 eV, or by 0.3 for an early metal's d and 0.7 for a metal's p."}, "notes": ["Our DFT code projects the states on free atoms' orbitals, made orthogonal by Löwdin's method, and our own script averages over energy, so counts and shares are approximate.", "A shell's centre is the mean energy of the middle 80% of its filled states, over all its element's atoms, and its marks are the means around their 10% and 90% points. Its count includes its share of the bonds, so a formally empty shell has one too.", "What a shell has below the lowest energy that is counted, as in the 2s bands of N, O and F, is left out, so its count can be short.", "Energies are from the Fermi level, and states are counted down to −12 eV. A shell may have gaps between its marks, so its centre is a mean and needn't be a level. Weight in a distant band can pull a mark far out, and the centre too.", "Densities of states are of both spins, and are converged to about 5%, except beside narrow peaks and in dips. Those at the Fermi level are averaged over about 0.1 eV, so beside a steep edge they take in its tail.", "The rest of the states lies in shells that aren't named, such as most elements' outer s, or in no orbital, as between the atoms. Most metals' empty p shells aren't projected on, so their neighbours' counts and shares take in part of that weight.", "The remaining notes are on the crystal's structure and ground state.", "Without a U, r²SCAN can turn an insulating oxide or halide with moments into a metal.", "r²SCAN can give a metal moments that are too large, or that the real one lacks, and can choose the wrong order."], "caution": "The crystal's structure or ground state is in some doubt; see the notes after the results.", "values": {"filled_shells": {"Ag 4d": {"electrons_per_atom": 9.6, "centre_eV": -1.81, "lower_mark_eV": -4.1, "upper_mark_eV": -0.8}, "Pd 4d": {"electrons_per_atom": 7.7, "centre_eV": -4.48, "lower_mark_eV": -7.2, "upper_mark_eV": -1.7}, "F 2p": {"electrons_per_atom": 5.6, "centre_eV": -4.37, "lower_mark_eV": -6.4, "upper_mark_eV": -2.0}}, "states_at_the_fermi_level_per_eV_per_atom": 0.37, "mean_states_per_eV_per_atom_in_ranges_from_the_fermi_level": {"−1.5 to 0 eV": 0.72, "−0.3 to 0 eV": 0.31, "0 to 0.3 eV": 0.28, "0 to 1.5 eV": 0.28}, "shares_at_the_fermi_level_percent": {"Ag 4d": 60, "F 2p": 29, "Pd 4d": 6, "the rest": 5}, "states_at_the_fermi_level_per_eV_per_atom_of_its_element": {"Ag 4d": 0.87, "Pd 4d": 0.28, "F 2p": 0.16}}, "structure": {"cell": {"a": 7.495, "c": 10.135}, "sites": [["Ag", "9d", 0.5, 0, 0.5], ["Pd", "3b", 0, 0, 0.5], ["F", "6c", 0, 0, 0.1514], ["F", "18h", 0.1248, 0.8752, 0.6056]], "relaxed_in": "r²SCAN", "starting_structure": "a guess, made by putting other elements into another crystal's structure, and relaxing or resizing it with learned potentials"}, "ground_state": {"method": "r²SCAN", "program": "our DFT code", "energy_above_hull_meV_per_atom": 0, "magnetic_order": "ferromagnetic", "kind_of_order_is_decided_in_this_method": false}, "notes_on_the_results": {"notes": ["Within 1.5 eV of the Fermi level the density of states, per eV and atom and averaged over about 0.1 eV, is highest (1.47) at the lower end of that range. Unaveraged, it is under 0.002, as in a gap or a very light band, from about +0.32 to +0.82 eV.", "The remaining notes are on the crystal's structure and ground state.", "The magnetic order is undecided, since the lowest states are too close to rank with confidence.", "The ground state's Fermi level lies about 0.3 eV below a gap of about 0.6 eV, with 1 hole between them for every 12 atoms."]}, "run_times": {"this_property": ["Our DFT code, r²SCAN single point with density of states (12 atoms, 7×7×7 k-mesh, 12×12×12 k-mesh for the density of states, spin-polarised): 30 s on 16 vCPUs (AMD EPYC)."]}}